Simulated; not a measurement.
{"material": "Fm-3m Pt(110) on Fddd Sc₂Te₃(001)", "family": "metals on semiconductors and insulators", "design": {"substrate": "Sc2Te3", "film": "Pt", "fit": 1}, "method": "One abrupt interface between two stoichiometric slabs in vacuum, at 0 K, with the film strained to the substrate. Indices are on the axes of each space group's standard setting. Each crystal was relaxed beforehand in r²SCAN+rVV10 in VASP. The learned potential PET-MAD ranked its faces and endings, and with D3 chose the arrangement, and but for magnetic metals and some other magnets set the film's thinning and inner displacements and each slab's far face, which DFT holds as they are. r²SCAN+rVV10 in our DFT code (PAW, 480 eV, dipole correction) relaxed up to 6 Å on each side of the interface, and the same atoms of each slab alone, for up to three pairs of endings. The values are those of the pair with the highest work of separation less the cost of its two cuts, which is the potential's less what the bare slabs gain in DFT. Band edges are those of the unstrained bulk crystals in HSE06, plus any spin–orbit shift from r²SCAN in VASP, lined up by the atoms' potentials in each slab's middle, and followed to the interface along any field there.", "check_against_measurements": {"summary": "The barriers were compared with published measurements on 249 pairs, whatever face was measured and with a pair's two barriers related by its measured gap, and were 0.45 eV off for electrons and 0.53 for holes (root mean square), with the largest misses on wide gaps. Their differences between two substrates under one metal beat predicting none, though for electrons only narrowly without the gaps of over 5 eV, but those between two metals on one substrate didn't: they were 0.44 eV off against 0.38, though 70% of those measured at 0.2 eV or more had the right sign. The works were compared with those of 62 pairs, mostly from liquid drops on ceramics or glass and then raised by 28% (the median by which the solid metals' calculated surface energies exceed their liquids' measured surface tensions), and were 0.76 J/m² too high on average, most of all on nitrides, SiC and diamond, and their differences were worse than predicting none (1.04 against 0.54 J/m²). The dipole is unchecked. Where two metals' barriers were calculated to differ by 0.65 eV or more, the measured difference was typically a third of that, so a ranking of metals is the calculation's, and may not hold in real contacts. The 25 electron barriers that were calculated at 0.6 eV or less, with 1.5 eV or more for holes, were 0.5 eV too low on average. About a fifth of the library was added after this comparison: most of its magnets, ordered alloys and semimetals, every crystal of over 24 atoms, and those with Pr, Nd or a noble gas. Eleven electron barriers with those metals, seven of them Cr's, were then 0.77 eV off, or 0.43 without Cr on BN, which was 2.2 eV too low. Three more were stopped unfinished.", "properties": {"electron barrier": {"bar": "missed, with an error in a change of substrate of 0.63 eV, against a bar of 0.40 and 1.31 for predicting no change", "least_change_taken_as_resolved": "0.65 eV"}, "hole barrier": {"bar": "missed, with an error in a change of substrate of 0.80 eV, against a bar of 0.40 and 1.71 for predicting no change", "least_change_taken_as_resolved": "0.8 eV"}}, "failed": {"a barrier's change between two metals on one substrate": "an error of 0.44 eV, against a bar of 0.40 and 0.38 for predicting no change", "work of separation": "an error in a change of 1.04 J/m², against a bar of 0.45 and 0.54 for predicting no change"}}, "known_limit": "Against measurements of liquid metals on crystals with a gap, this method's works of separation did worse than predicting no change. They are those of ideal, clean faces, and can be many times the measured ones, above all on diamond, SiC and nitrides.", "warnings": ["Nothing tests how far the two crystals would react in time, or whether this interface could be grown. Other faces, endings or oxygen contents can give very different values."], "caution": "Some of these results are doubtful; see the notes after them.", "substrate": {"formula": "Sc2Te3", "space_group": "Fddd", "lattice_lengths_A": [8.261, 11.688, 24.725], "face": "(001)", "cells_in_the_ending": 1, "outer_planes_before_relaxing": "ScTe₂, Sc₂Te₂ at 2.1 Å", "on_the_relaxed_bare_face": "each element's outermost atom lies at a depth of 0.0 Å for Te and 0.5 Å for Sc", "hse06_gap_eV": 0.33, "r2scan_rvv10_gap_without_spin_orbit_coupling_eV": 0.25, "spin_orbit_coupling_included": true, "bare_ionisation_energy_eV": 4.74, "bare_electron_affinity_eV": 4.41}, "film": {"formula": "Pt", "space_group": "Fm-3m", "lattice_lengths_A": [3.935, 3.935, 3.935], "face": "(110)", "cells_in_the_ending": 1, "outer_planes_before_relaxing": "Pt, Pt at 1.4 Å, Pt at 2.8 Å", "note": "The lattice lengths are the unstrained crystal's, and the bare levels the strained film's.", "bare_work_function_eV": 5.47}, "fit": "9 cells of Pt(110) on 2 of Sc₂Te₃(001), with [1-1-4] along [100], in 96.6 Å² and 161 atoms; the film is strained by −1.0% and −1.1% in the plane and +1.9% along its normal", "values": {"electron_barrier_eV": 0.29, "hole_barrier_eV": 0.04, "work_of_separation_J_per_m2": 2.12, "shortest_distance_across_A": 2.54, "interface_dipole_eV": 0.77}, "standard_errors": {"electron_barrier_eV": 0.2, "hole_barrier_eV": 0.2, "interface_dipole_eV": 0.2}, "definitions": {"electron_barrier_eV": "The substrate's conduction edge less the Fermi level.", "hole_barrier_eV": "The Fermi level less the substrate's valence edge.", "work_of_separation_J_per_m2": "The energy to part the interface into two relaxed slabs, with the film still strained.", "shortest_distance_across_A": "The shortest distance between an atom of the substrate and one of the film.", "interface_dipole_eV": "How far joining raises the film's levels against the substrate's, from where a common vacuum level puts them.", "standard_errors": "Rough allowances for tied endings, a field in a slab, charge in r²SCAN's bands or a semimetal's gap on the k-mesh. They aren't statistical, and leave out the method's own error."}, "search": ["the learned potential PET-MAD, with D3's dispersion, relaxed 32 placings, and has a work of separation of 2.11 J/m² for this one", "Sc₂Te₃ ends, before relaxing and in one cell of its face, in ScTe₂, Sc₂Te₂ at 2.1 Å"], "other_endings": [], "bonding": "shortest distance across 2.54 Å (Pt–Te, the film's atom first); contacts within 1.17 times their covalent radii and 0.7 Å of both atoms' shortest: Pt–Te 14.5 per nm² at 2.54–2.89 Å, Pt–Sc 10.4 per nm² at 2.74–2.80 Å", "structure": {"cell_A": [[-4.768, 6.746, 0.0], [-9.545, -6.746, 0.0], [0.0, 0.0, 50.4]], "symbols": "Te Te Sc Sc Te Te Sc Sc Te Te Te Te Sc Sc Te Te Sc Sc Te Te Te Te Sc Sc Te Te Sc Sc Te Te Te Te Sc Sc Te Te Sc Sc Te Te Te Te Sc Sc Te Te Sc Sc Te Te Te Te Sc Sc Te Te Sc Sc Te Te Te Te Sc Sc Te Te Sc Sc Te Te Te Te Sc Sc Te Te Sc Sc Te Te Pt Pt Pt Pt Pt Pt Pt Pt Pt Pt Pt Pt Pt Pt Pt Pt Pt Pt Pt Pt Pt Pt Pt Pt Pt Pt Pt Pt Pt Pt Pt Pt Pt Pt Pt Pt Pt Pt Pt Pt Pt Pt Pt Pt Pt Pt Pt Pt Pt Pt Pt Pt Pt Pt Pt Pt Pt Pt Pt Pt Pt Pt Pt Pt Pt Pt Pt Pt Pt Pt Pt Pt Pt Pt Pt Pt Pt Pt Pt Pt Pt", "substrate_atoms": 80, "positions_from_the_learned_potential_A": [[-9.68, -1.78, 7.42], [-4.63, 1.78, 7.42], [-11.93, -3.37, 7.96], [-3.58, 0.0, 9.46], [-1.13, 1.58, 9.67], [-13.18, -1.58, 9.67], [-5.96, 3.37, 9.46], [-11.93, -3.37, 11.66], [-4.76, 1.71, 11.59], [-9.55, -1.71, 11.59], [-13.12, -1.69, 13.66], [-1.19, 1.69, 13.66], [-5.96, 3.37, 13.69], [-2.38, 3.37, 15.71], [-9.56, -1.66, 15.72], [-4.75, 1.66, 15.72], [-4.77, 6.75, 15.73], [-5.96, 3.37, 17.75], [-1.19, 1.69, 17.78], [-13.12, -1.69, 17.78], [-4.77, 1.69, 19.85], [-9.54, -1.69, 19.85], [-7.16, -0.0, 19.87], [-8.35, -3.37, 21.89], [-3.56, 5.03, 21.9], [-10.75, -5.03, 21.9], [-10.73, -0.0, 21.91], [-4.77, 6.75, 23.93], [-9.54, -1.69, 23.96], [-4.77, 1.69, 23.96], [-10.67, -5.12, 26.12], [-3.63, 5.12, 26.13], [-10.77, 0.0, 26.12], [-14.31, -0.0, 28.24], [-4.89, 1.91, 27.76], [-9.42, -1.92, 27.75], [-2.38, 3.37, 28.06], [-9.81, -0.65, 30.34], [-12.82, -1.64, 30.3], [-1.46, 1.66, 30.26], [-2.52, -1.78, 7.42], [-11.78, 1.78, 7.42], [-4.77, -3.37, 7.96], [-10.74, 0.0, 9.46], [-8.29, 1.58, 9.67], [-6.03, -1.58, 9.67], [-8.35, -3.37, 9.46], [-4.77, -3.37, 11.66], [-7.15, -5.04, 11.59], [-7.16, 5.04, 11.59], [-5.96, -1.69, 13.66], [-8.35, 1.69, 13.66], [-8.35, -3.37, 13.69], [-4.77, -3.37, 15.71], [-2.4, -1.66, 15.72], [-11.91, 1.66, 15.72], [-7.16, -0.0, 15.73], [-8.35, -3.37, 17.75], [-8.35, 1.69, 17.78], [-5.96, -1.69, 17.78], [-7.16, -5.06, 19.85], [-7.15, 5.06, 19.85], [0.0, 0.0, 19.87], [-5.96, 3.37, 21.89], [-5.95, -1.71, 21.9], [-8.37, 1.71, 21.9], [-3.58, -0.0, 21.91], [-7.16, -0.0, 23.93], [-2.39, -1.69, 23.96], [-11.93, 1.69, 23.96], [-8.45, 1.75, 25.88], [-5.86, -1.75, 25.88], [-3.54, 0.0, 26.11], [-7.16, 0.0, 27.72], [-11.69, 1.39, 28.59], [-2.62, -1.39, 28.6], [-4.77, -3.37, 28.0], [-4.46, 0.62, 30.34], [-6.42, -1.82, 29.76], [-7.9, 1.83, 29.76], [-4.76, 6.73, 42.98], [-1.85, 1.48, 41.76], [-2.64, -0.77, 40.26], [-1.85, 1.48, 38.85], [-4.76, 6.73, 37.46], [-1.84, 1.47, 36.02], [-4.77, 6.73, 34.6], [-1.82, 1.46, 33.21], [-0.02, -0.01, 31.67], [-2.64, -0.77, 42.98], [-4.5, 0.73, 41.76], [-5.29, -1.52, 40.26], [-4.5, 0.73, 38.85], [-2.65, -0.77, 37.46], [-4.49, 0.73, 36.04], [-2.62, -0.8, 34.58], [-4.45, 0.77, 33.17], [-2.65, -0.81, 31.72], [-3.7, 2.98, 42.98], [-5.55, 4.48, 41.76], [-6.35, 2.23, 40.26], [-5.56, 4.48, 38.85], [-3.7, 2.98, 37.46], [-5.55, 4.47, 36.02], [-3.69, 2.97, 34.6], [-5.53, 4.45, 33.11], [-3.73, 2.92, 31.65], [-5.29, -1.52, 42.98], [-7.15, -0.02, 41.76], [-7.94, -2.27, 40.26], [-7.15, -0.02, 38.85], [-5.3, -1.52, 37.46], [-7.15, -0.02, 36.05], [-5.29, -1.53, 34.65], [-7.15, -0.02, 33.24], [-5.24, -1.51, 31.98], [-6.35, 2.23, 42.98], [-8.21, 3.73, 41.76], [-9.0, 1.48, 40.26], [-8.21, 3.73, 38.85], [-6.35, 2.23, 37.46], [-8.2, 3.73, 36.04], [-6.33, 2.23, 34.59], [-8.16, 3.74, 33.18], [-6.31, 2.18, 31.78], [-7.94, -2.27, 42.98], [-9.8, -0.77, 41.76], [-10.6, -3.02, 40.26], [-9.8, -0.77, 38.85], [-7.95, -2.27, 37.46], [-9.82, -0.77, 36.04], [-7.97, -2.27, 34.59], [-9.86, -0.81, 33.18], [-7.98, -2.21, 31.79], [-9.0, 1.48, 42.98], [-6.09, -3.77, 41.76], [-11.65, 0.73, 40.26], [-6.09, -3.77, 38.85], [-9.01, 1.48, 37.46], [-6.11, -3.77, 36.04], [-9.02, 1.48, 34.64], [-6.15, -3.79, 33.17], [-9.07, 1.46, 31.98], [-10.59, -3.02, 42.98], [-12.45, -1.52, 41.76], [-3.7, 2.98, 40.26], [-12.45, -1.52, 38.85], [-10.6, -3.02, 37.46], [-12.46, -1.51, 36.02], [-10.62, -3.01, 34.61], [-12.49, -1.49, 33.21], [-10.58, -2.94, 31.65], [-11.65, 0.73, 42.98], [-8.74, -4.52, 41.76], [-4.76, 6.73, 40.26], [-8.74, -4.52, 38.85], [-11.66, 0.73, 37.46], [-8.76, -4.51, 36.02], [-11.69, 0.76, 34.58], [-8.78, -4.48, 33.11], [-11.66, 0.76, 31.71]], "relaxed_positions_A": [[-9.68, -1.78, 7.42], [-4.63, 1.78, 7.42], [-11.93, -3.37, 7.96], [-3.58, 0.0, 9.46], [-1.13, 1.58, 9.67], [-13.18, -1.58, 9.67], [-5.96, 3.37, 9.46], [-11.93, -3.37, 11.66], [-4.76, 1.71, 11.59], [-9.55, -1.71, 11.59], [-13.12, -1.69, 13.66], [-1.19, 1.69, 13.66], [-5.96, 3.37, 13.69], [-2.38, 3.37, 15.71], [-9.56, -1.66, 15.72], [-4.75, 1.66, 15.72], [-4.77, 6.75, 15.73], [-5.96, 3.37, 17.75], [-1.19, 1.69, 17.78], [-13.12, -1.69, 17.78], [-4.77, 1.69, 19.85], [-9.54, -1.69, 19.85], [-7.16, 0.0, 19.87], [-8.35, -3.37, 21.89], [-3.56, 5.03, 21.9], [-10.75, -5.03, 21.9], [-10.73, 0.0, 21.91], [-4.77, 6.75, 23.93], [-9.54, -1.69, 23.96], [-4.77, 1.69, 23.96], [-10.67, -5.13, 26.17], [-3.64, 5.12, 26.17], [-10.78, 0.02, 26.12], [-14.31, -0.01, 28.29], [-4.88, 1.9, 27.77], [-9.42, -1.9, 27.76], [-2.38, 3.37, 28.11], [-9.72, -0.65, 30.36], [-12.68, -1.59, 30.4], [-1.62, 1.57, 30.39], [-2.52, -1.78, 7.42], [-11.78, 1.78, 7.42], [-4.77, -3.37, 7.96], [-10.74, 0.0, 9.46], [-8.29, 1.58, 9.67], [-6.03, -1.58, 9.67], [-8.35, -3.37, 9.46], [-4.77, -3.37, 11.66], [-7.15, -5.04, 11.59], [-7.16, 5.04, 11.59], [-5.96, -1.69, 13.66], [-8.35, 1.69, 13.66], [-8.35, -3.37, 13.69], [-4.77, -3.37, 15.71], [-2.4, -1.66, 15.72], [-11.91, 1.66, 15.72], [-7.16, 0.0, 15.73], [-8.35, -3.37, 17.75], [-8.35, 1.69, 17.78], [-5.96, -1.69, 17.78], [-7.16, -5.06, 19.85], [-7.15, 5.06, 19.85], [0.0, 0.0, 19.87], [-5.96, 3.37, 21.89], [-5.95, -1.71, 21.9], [-8.37, 1.71, 21.9], [-3.58, 0.0, 21.91], [-7.16, 0.0, 23.93], [-2.39, -1.69, 23.96], [-11.93, 1.69, 23.96], [-8.44, 1.75, 25.87], [-5.87, -1.75, 25.87], [-3.53, -0.02, 26.12], [-7.15, -0.0, 27.71], [-11.73, 1.44, 28.52], [-2.58, -1.45, 28.51], [-4.77, -3.37, 27.96], [-4.57, 0.62, 30.36], [-6.4, -1.85, 29.76], [-7.91, 1.85, 29.76], [-4.76, 6.73, 42.97], [-1.85, 1.48, 41.75], [-2.64, -0.76, 40.25], [-1.85, 1.48, 38.83], [-4.76, 6.73, 37.44], [-1.85, 1.48, 36.02], [-4.76, 6.73, 34.61], [-1.81, 1.48, 33.22], [0.0, -0.01, 31.67], [-2.64, -0.77, 42.97], [-4.5, 0.73, 41.75], [-5.3, -1.51, 40.25], [-4.5, 0.74, 38.83], [-2.65, -0.76, 37.44], [-4.5, 0.75, 36.02], [-2.63, -0.77, 34.62], [-4.45, 0.79, 33.15], [-2.66, -0.79, 31.72], [-3.7, 2.98, 42.97], [-5.56, 4.48, 41.75], [-6.35, 2.23, 40.25], [-5.56, 4.48, 38.83], [-3.71, 2.98, 37.44], [-5.56, 4.48, 36.02], [-3.69, 2.99, 34.62], [-5.55, 4.46, 33.14], [-3.77, 2.96, 31.64], [-5.29, -1.51, 42.97], [-7.15, -0.02, 41.75], [-7.95, -2.26, 40.25], [-7.15, -0.01, 38.83], [-5.3, -1.51, 37.44], [-7.15, -0.02, 36.04], [-5.29, -1.5, 34.66], [-7.15, -0.02, 33.25], [-5.25, -1.51, 32.01], [-6.35, 2.23, 42.97], [-8.21, 3.73, 41.75], [-9.0, 1.48, 40.25], [-8.21, 3.73, 38.83], [-6.36, 2.23, 37.44], [-8.21, 3.73, 36.03], [-6.34, 2.24, 34.61], [-8.17, 3.76, 33.21], [-6.35, 2.19, 31.8], [-7.94, -2.26, 42.97], [-9.8, -0.77, 41.75], [-10.6, -3.01, 40.25], [-9.8, -0.76, 38.83], [-7.95, -2.26, 37.44], [-9.81, -0.78, 36.02], [-7.96, -2.27, 34.61], [-9.86, -0.82, 33.15], [-7.95, -2.23, 31.8], [-9.0, 1.48, 42.97], [-6.09, -3.76, 41.75], [-11.66, 0.74, 40.25], [-6.09, -3.76, 38.83], [-9.01, 1.48, 37.44], [-6.1, -3.77, 36.03], [-9.02, 1.47, 34.66], [-6.14, -3.79, 33.21], [-9.05, 1.48, 32.01], [-10.59, -3.01, 42.97], [-12.45, -1.51, 41.75], [-3.7, 2.98, 40.25], [-12.45, -1.51, 38.83], [-10.6, -3.01, 37.44], [-12.46, -1.51, 36.02], [-10.61, -3.01, 34.62], [-12.49, -1.5, 33.22], [-10.54, -2.99, 31.64], [-11.65, 0.73, 42.97], [-8.74, -4.51, 41.75], [-4.76, 6.73, 40.25], [-8.74, -4.51, 38.83], [-11.66, 0.73, 37.44], [-8.75, -4.51, 36.02], [-11.67, 0.74, 34.61], [-8.76, -4.49, 33.14], [-11.65, 0.76, 31.7]], "largest_force_eV_per_A": 0.034}, "notes_on_the_results": {"warnings": ["r²SCAN all but closes Sc₂Te₃'s gap, so its edges are less sure.", "The Fermi level has reached r²SCAN's own conduction band, whose carriers hold it back, so the barriers are less sure. The edges are read just behind the relaxed atoms.", "The joined cell has rearranged, moving an atom of Sc in Sc₂Te₃ by 1.2 Å, and another search could end elsewhere."]}, "run_times": ["structure search with the learned potential PET-MAD and D3 (161 atoms): 325 s on 16 vCPUs (AMD EPYC).", "r²SCAN+rVV10 potentials and edges of a bulk crystal in our DFT code (20 atoms): 26 s on 16 vCPUs (Intel Xeon).", "HSE06 band edges of a bulk crystal in our DFT code (20 atoms): 36 s on 60 vCPUs (AMD EPYC).", "r²SCAN+rVV10 relaxation of a slab in our DFT code, 3 runs (80 to 161 atoms): 72 to 580 s each on 16 vCPUs (AMD EPYC).", "r²SCAN+rVV10 single point of a slab in our DFT code (161 atoms): 305 s on 60 vCPUs (Intel Xeon).", "r²SCAN+rVV10 single point of a slab in our DFT code, 2 runs (80 to 81 atoms): 103 to 175 s each on 16 vCPUs (AMD EPYC)."]}